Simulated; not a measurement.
{"property": "binding of a point defect to a dislocation", "host": "Pt", "host_structure": "fcc", "dislocation": "1/2⟨110⟩ edge dislocation", "burgers_vector": "1/2⟨110⟩, 2.77 Å long", "line": "⟨112⟩", "glide_plane": "{111}", "defect": "Ar in place of Pt", "series": ["Substitutes for Pt, and its vacancy, at the 1/2⟨110⟩ edge dislocation in Pt, by defect", "Ar in place of Pt at the dislocations of Pt, by dislocation", "Substitutional Ar at the 1/2⟨110⟩ edge dislocation in fcc elements, by host"], "definition": "The defect's energy in the perfect crystal less that at its best place found at the core, each over the same cell without it, so that a positive value means attraction. The defect is defined by the atoms added and removed, and may take any shape.", "cell": "A periodic cell of 744 atoms, 9.6 Å long along the line, has two straight dislocations of opposite sign. Each lies 25 Å from the nearest other, and the cell was strained to cancel its mean normal stresses across the line, which leaves shear stresses of up to 0.5 GPa. Like dislocations repeat every 43 Å on a glide plane, which makes a split or spread core narrower than a lone one. One dislocation takes the defect.", "method": "Plane-wave PAW DFT in our DFT code, at 0 K, with no vibrations or spin–orbit coupling. Every run has a cutoff of 330 eV (the middle of its fade, and below the program's default for many elements), with our DFT code's larger frozen core for Pt, and Gaussian smearing of 0.25 eV. PBEsol relaxed the structures, at its own lattice. The values in r²SCAN and RPBE are single points on those, scaled to each one's own volume. Each supercell's energy follows our DFT code's search for lower electronic states, magnetic ones included. The reference is a perfect supercell of 288 atoms with the same length along the line. Forces are under 0.02 eV/Å, with the atoms over 11 Å across the line from the defect held, on a 1×1×2 k-mesh that is shifted by a quarter step. Half-shifted meshes of 2×2×7 and 3×3×7 in the two cells, run from the same moments with no new search, change PBEsol's binding by +0.07 eV, which is added to each method's value. They also decide between places within 0.08 eV.", "search": "At the core the learned potential PET-MAD made 47 relaxations, from unlike sites and from random leaps. DFT relaxed 6 structures: the lowest of those and some sites picked for their strain or bonding. The perfect crystal was searched likewise, with 1 in DFT.", "known_errors": "This kind of calculation narrowly missed its check against measurements. r²SCAN gave 9 of 13 bindings within a factor of 1.5 (median error 18%), while H in Al, N in Fe, O in Ta and Ag in Al were 36 to 70% too weak. Differences between like cases had 13 of 16 signs right, but a median error of 53%, where 50% was allowed. That covers only the hosts Al, Fe, Ni, Cu, Ag, Ta and W. In a test with embedded-atom potentials, this cell bound a vacancy 16% more strongly in Al and 26% more strongly in Cu than a cell over twice as wide. In 5 DFT repeats, a line at least half as long again changed the binding by 0.015 eV (3%) on average. In 11 random cases, a search twice as wide and from another seed changed none by over 0.03 eV (3%). On nine bindings in Al, Cu, Mo and W, eight of them in smaller cells, r²SCAN in VASP differed by 0.012 eV (2%) on average, and by at most 0.035 eV (9%). On 27 in Al, Nb and Ta it differed by 0.029 eV (4%) on average, and most for Fe, whose moments differed too: by 0.12 eV (14%) in Ta, and by 0.23 eV in Nb, where our DFT code found no binding. In 58 tests of r²SCAN, PBEsol and RPBE on small cells, these settings gave forces within 0.5% of those at 600 eV with the default cores.", "binding_energy_eV": {"PBEsol": 1.61, "r²SCAN": 2.0, "RPBE": 1.86}, "agreement": "All find attraction. They span 0.39 eV, or 21% of their mean size.", "by_place": {"about": "PBEsol's binding at each unlike place that it relaxed, on the relaxations' mesh, plus the finer meshes' change of the best place's binding. So the other rows can be 0.1 eV off.", "columns": ["x from the core's middle (Å)", "y", "the clean site's volume (% over the crystal's)", "nearest atoms", "binding (eV)"], "rows": [[-0.5, 3.0, 4.5, "14 Pt at 2.92–3.40 Å", 1.61], [-0.5, 1.3, 8.3, "12 Pt at 2.66–3.32 Å", 1.44], [-3.2, 0.8, -1.6, "12 Pt at 2.87–3.35 Å", 0.79], [3.4, -0.3, -1.5, "8 Pt at 2.46–2.93 Å", 0.01], [7.8, -12.3, -0.1, "12 Pt at 2.81–2.86 Å", 0.0, "between the dislocations"]]}, "structures_in_PBEsol": {"about": "Of the main states. Atoms are given in Å from the guest, with z along the line, and at the core y normal to {111}. The crystal's nearest neighbours are 2.77 Å apart. A Löwdin charge depends on its basis, and suits only a comparison of the two places.", "clean_core": {"atoms_unlike_the_crystal's_by_common_neighbour_analysis_in_4.80_ang_of_line": {"hcp": 6, "other": 8}}, "at_the_core": {"ang_from_the_core's_middle": 3.0, "side": "away from the extra half-plane (stretched)", "clean_site's_Voronoi_volume_percent_over_the_crystal's": 4.5, "nearest_atoms": "14 Pt at 2.92–3.40 Å", "ang_off_its_site": 0.46, "host_atoms_that_moved_over_0.3_bonds": 1, "Lowdin_charge_e": 0.15, "moment_added_to_the_cell_muB": 0.0, "atoms": ["Ar 0.00 0.00 0.00", "Pt -2.09 -1.76 -1.01", "Pt -0.02 -1.60 2.45", "Pt 2.10 -1.80 -0.97", "Pt -1.78 0.44 2.36", "Pt 1.69 0.39 2.46", "Pt 1.46 2.57 0.67", "Pt -1.48 2.60 0.64", "Pt -0.02 2.50 -1.78", "Pt 1.62 0.34 -2.58", "Pt -1.70 0.42 -2.56", "Pt 0.00 -3.11 0.34", "Pt 3.09 0.50 -0.08", "Pt -3.12 0.54 -0.13", "Pt -0.11 -1.70 -2.95", "Pt -0.03 2.48 3.02", "Pt 3.25 -1.67 1.56", "Pt -3.39 -1.63 1.45"]}, "in_the_perfect_crystal": {"nearest_atoms": "12 Pt at 2.81–2.82 Å", "ang_off_its_site": 0.0, "host_atoms_that_moved_over_0.3_bonds": 0, "Lowdin_charge_e": 0.23, "moment_added_to_the_cell_muB": 0.0, "atoms": ["Ar 0.00 0.00 0.00", "Pt -1.41 0.00 2.44", "Pt 1.41 0.00 -2.44", "Pt 1.41 0.00 2.44", "Pt -1.41 0.00 -2.44", "Pt -2.82 0.00 0.00", "Pt 2.82 0.00 0.00", "Pt 1.41 -2.31 -0.81", "Pt -1.41 -2.30 -0.81", "Pt 1.41 2.31 0.81", "Pt -1.41 2.31 0.81", "Pt 0.00 -2.30 1.63", "Pt 0.00 2.30 -1.63", "Pt 0.00 -2.25 -3.17", "Pt 0.00 2.25 3.17", "Pt 2.76 2.25 -1.59", "Pt -2.76 -2.25 1.59", "Pt 2.76 -2.25 1.59", "Pt -2.76 2.25 -1.59"]}}, "run_times": ["PBEsol relaxation of the host alone in the dipole's cell, with a search for lower electronic states, in our DFT code (744 atoms): 290 s on one H100.", "a search of a defect's sites and shapes, with the learned potential PET-MAD, 2 runs (288 to 744 atoms): 186 to 375 s each on 16 vCPUs (AMD EPYC 9755).", "PBEsol relaxation of the defect in the dipole's cell, with a search for lower electronic states, in our DFT code, 6 runs (744 atoms): 231 to 338 s each on one H100.", "PBEsol relaxation of the host after the guest has left, in the dipole's cell, with a search for lower electronic states, in our DFT code (744 atoms): 264 s on one H100.", "PBEsol single point of the host alone in the dipole's cell, on a finer mesh, in our DFT code (744 atoms): 273 s on one H100.", "PBEsol single point of the defect in the dipole's cell, on a finer mesh, in our DFT code (744 atoms): 162 s on one H100.", "r²SCAN single point of the defect in the dipole's cell, with a search for lower electronic states, in our DFT code (744 atoms): 399 s on one H100.", "r²SCAN single point of the host alone in the dipole's cell, with a search for lower electronic states, in our DFT code (744 atoms): 395 s on one H100.", "RPBE single point of the defect in the dipole's cell, with a search for lower electronic states, in our DFT code (744 atoms): 210 s on one H100.", "RPBE single point of the host alone in the dipole's cell, with a search for lower electronic states, in our DFT code (744 atoms): 213 s on one H100.", "PBEsol relaxation of the host alone in the perfect supercell, with a search for lower electronic states, in our DFT code (288 atoms): 32 s on one H100.", "PBEsol relaxation of the defect in the perfect supercell, with a search for lower electronic states, in our DFT code (288 atoms): 35 s on one H100.", "PBEsol single point of the host alone in the perfect supercell, on a finer mesh, in our DFT code (288 atoms): 36 s on one H100.", "PBEsol single point of the defect in the perfect supercell, on a finer mesh, in our DFT code (288 atoms): 49 s on one H100.", "r²SCAN single point of the defect in the perfect supercell, with a search for lower electronic states, in our DFT code (288 atoms): 56 s on one H100.", "r²SCAN single point of the host alone in the perfect supercell, with a search for lower electronic states, in our DFT code (288 atoms): 52 s on one H100.", "RPBE single point of the defect in the perfect supercell, with a search for lower electronic states, in our DFT code (288 atoms): 33 s on one H100.", "RPBE single point of the host alone in the perfect supercell, with a search for lower electronic states, in our DFT code (288 atoms): 32 s on one H100."]}